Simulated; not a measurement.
{"formula": "P2TeO7", "space_group": "P-1", "property": "lattice thermal conductivity", "of": {"temperature_K": 300}, "method": {"name": "the phonons' Boltzmann equation with three-phonon, four-phonon and isotope scattering, and wave-like tunnelling between branches, on forces from r²SCAN+rVV10", "program": "The DFT code, phono3py 4.13 and FourPhonon 1.3, with our own scripts for the force constants", "known_error": "In our test of r²SCAN near 300 K on 44 crystals that are bonded in three dimensions, it lay typically 13% above single crystals' measured values and 50% above polycrystals', and one in ten was off by a factor of 2."}, "notes": ["The crystal is taken as perfectly ordered, and any mixing of its elements on one kind of site, as in a solid solution, would usually lower the conductivity, and greatly if their masses differ widely.", "The conductivity is a mean over directions, for the perfect lattice as it is at 0 K, whether or not that survives to this temperature.", "The force constants were fitted to the forces in 142 randomly displaced supercells, with Born charges found by perturbation theory with r²SCAN.", "The strongest bonds set the cubic forces' share, which says little of a loosely held atom.", "The carriers' medians are weighted by the heat that each mode carries, and that of the free path needn't be the product of the other two. These medians follow whichever modes still carry the heat, so more scattering can raise them.", "Branches are counted from the lowest at each wavevector.", "The phonons' mesh has 315 wavevectors, and a listed mode's share of the heat is that of all its equivalent wavevectors together. The modes nearest Γ also stand for the longer waves that the mesh misses, so their shares, and those of the lowest frequencies, depend on the mesh. The four-phonon rates are sampled at random, so the lifetime and share of a mode that is scattered mostly that way can be far off.", "Tunnelling between branches is in the conductivity, and is left out of the shares of the heat and of the medians.", "An element's sites are numbered in the order in which the structure lists them.", "Wavevectors q are in the reciprocal axes of the conventional cell.", "The values leave out spin–orbit coupling.", "The remaining notes are on the crystal's structure and ground state.", "The gap in r²SCAN+rVV10 is typically 20 to 30% too narrow, by our tests.", "With spin–orbit coupling a gap in r²SCAN+rVV10 is usually too narrow, so it needn't be nearer the real one than the gap without."], "structure": {"cell": {"a": 5.156, "b": 6.889, "c": 7.999, "alpha": 69.22, "beta": 78.84, "gamma": 87.96}, "sites": [["P", "2i", 0.2097, 0.1246, 0.1559], ["P", "2i", 0.1999, 0.4648, 0.2815], ["Te", "2i", 0.2807, 0.2143, 0.7054], ["O", "2i", 0.0457, 0.315, 0.4563], ["O", "2i", 0.0833, 0.9465, 0.769], ["O", "2i", 0.0535, 0.6675, 0.1974], ["O", "2i", 0.2162, 0.3639, 0.1253], ["O", "2i", 0.2969, 0.1115, 0.9666], ["O", "2i", 0.3877, 1.0096, 0.2831], ["O", "2i", 0.4806, 0.5126, 0.2878]], "relaxed_in": "r²SCAN+rVV10", "starting_structure": "a guess, made by putting other elements into another crystal's structure, and relaxing or resizing it with learned potentials"}, "values": {"conductivity_W_per_m_K": 2.2, "conductivity_by_axis_W_per_m_K": {"a": 2.4, "b": 2.6, "c": 1.8}, "principal_conductivities_W_per_m_K": [1.7, 2.4, 2.6], "isotopically_pure_conductivity_W_per_m_K": 2.2, "conductivity_in_100_nm_grains_W_per_m_K": 1.9, "conductivity_by_axis_within_one_100_nm_grain_W_per_m_K": {"a": 2.1, "b": 2.2, "c": 1.6}, "frequency_below_which_heat_is_carried_in_100_nm_grains_cm-1": {"50%": 64, "90%": 279}, "percent_of_heat_by_the_lowest_three_branches_in_100_nm_grains": 58, "lattice_thermal_diffusivity_mm2_per_s": 1.1, "isochoric_heat_capacity_MJ_per_m3_K": 2.06, "heat_carriers": {"median_free_path_nm": 8.8, "median_speed_km_per_s": 2.4, "median_lifetime_ps": 3.6, "percent_of_heat_capacity_that_carries_half_the_heat": 1.7}, "frequency_below_which_heat_is_carried_cm-1": {"50%": 54, "90%": 246}, "percent_of_heat_by_frequency_cm-1": {"0 to 50": 43, "50 to 100": 28, "100 to 150": 9, "150 to 200": 6, "200 to 250": 4, "250 to 300": 2, "300 to 350": 1, "350 to 400": 1, "400 to 450": 0, "450 to 500": 2, "over 500": 3}, "percent_of_heat_by_branch": {"1": 20, "2": 22, "3": 22, "4": 4, "5": 3, "6": 3, "7 to 60": 26}, "modes_that_carry_the_most_heat": [{"branch": 3, "at": "q = (0, 1/7, 0)", "equivalent_wavevectors": 2, "frequency_cm-1": 33, "speed_km_per_s": 4.4, "lifetime_ps": 16, "percent_of_heat": 2.8}, {"branch": 3, "at": "q = (0, 1/7, 1/5)", "equivalent_wavevectors": 2, "frequency_cm-1": 43, "speed_km_per_s": 4.8, "lifetime_ps": 11, "percent_of_heat": 2.7}, {"branch": 3, "at": "q = (1/9, 0, 0)", "equivalent_wavevectors": 2, "frequency_cm-1": 32, "speed_km_per_s": 4.6, "lifetime_ps": 14, "percent_of_heat": 2.6}, {"branch": 2, "at": "q = (0, 1/7, 0)", "equivalent_wavevectors": 2, "frequency_cm-1": 24, "speed_km_per_s": 3.0, "lifetime_ps": 21, "percent_of_heat": 1.7}, {"branch": 2, "at": "q = (1/9, 0, 0)", "equivalent_wavevectors": 2, "frequency_cm-1": 26, "speed_km_per_s": 3.7, "lifetime_ps": 13, "percent_of_heat": 1.6}, {"branch": 2, "at": "q = (0, 0, 1/5)", "equivalent_wavevectors": 2, "frequency_cm-1": 26, "speed_km_per_s": 2.7, "lifetime_ps": 21, "percent_of_heat": 1.6}, {"branch": 3, "at": "q = (0, 0, 1/5)", "equivalent_wavevectors": 2, "frequency_cm-1": 34, "speed_km_per_s": 3.8, "lifetime_ps": 9.3, "percent_of_heat": 1.5}, {"branch": 1, "at": "q = (1/9, 0, 0)", "equivalent_wavevectors": 2, "frequency_cm-1": 14, "speed_km_per_s": 2.4, "lifetime_ps": 26, "percent_of_heat": 1.4}], "heat_capacity_weighted_anharmonic_linewidth_percent_of_frequency": 2.8, "cubic_forces_at_classical_thermal_displacements_percent_of_harmonic": 13, "four_phonon_percent_of_heat_carrying_phonons_scattering": 19, "tunnelling_percent_of_conductivity": 17}, "ground_state": {"method": "r²SCAN+rVV10", "program": "dft", "energy_above_hull_meV_per_atom": 10, "magnetic_order": "none"}, "notes_on_the_results": {"notes": ["The direction of the lowest principal value lies 8° from the normal to a and b.", "The conductivity would be 22% higher without four-phonon scattering, and 1% lower in the relaxation-time approximation.", "Our own correction for the longest sound waves, which phono3py's mesh samples poorly, gives 11% of the conductivity.", "The grains' walls are taken to scatter every phonon. The conductivity in grains includes 0.37 W/(m K) of tunnelling, which was calculated again with the walls' scattering added to the modes' widths. The values by axis within one grain include tunnelling.", "Tunnelling isn't calculated again for the mean values without four-phonon scattering and with one isotope of each element, but is held at 0.37 W/(m K).", "By the fitted force constants, the lowest optical mode at Γ is 70 cm⁻¹, with 46% of its kinetic energy on Te, 42% on O (14% on O7) and 11% on P; and the lowest mode of the waves that double the cell, at q = (1/2, 1/2, 0), is 28 cm⁻¹, with 50% of its kinetic energy on O (18% on O4 and 12% on O6), 33% on Te and 17% on P. Under 40 cm⁻¹ the fit can be off by tens of cm⁻¹, and can hide a weak instability. A mode can be low because its atoms are heavy, so these shares needn't show which atom is held most loosely.", "A separate calculation of its harmonic spectrum, by frozen waves, found no imaginary mode at its own wavevectors.", "The remaining notes are on the crystal's structure and ground state.", "The crystal lies 10 meV per atom above another structure of this formula, one from our own calculations in space group P-1 too, whose strongest bonds, judged by their lengths, form layers."]}, "run_times": {"this_property": ["Drawing of randomly displaced supercells: 3 s on 4 vCPUs (AMD EPYC).", "r²SCAN+rVV10 single point, 144 runs: from 5 s (60 atoms, 4 k-points) to 22 s (100 atoms, 2×2×2 k-mesh) on 16 vCPUs, summing to 24 min.", "r²SCAN+rVV10 single point, 2 runs (60 atoms, 3 k-points): 14 s each on 4 vCPUs (AMD EPYC).", "r²SCAN DFPT permittivity and Born charges with their ground state (20 atoms, 45 k-points, further k-points of its own for the field's response): 17 s on 16 vCPUs (AMD EPYC).", "phono3py and FourPhonon, phonon Boltzmann transport with three-phonon scattering and randomly sampled four-phonon processes, after a fit of force constants to given forces (20 atoms, 315 three-phonon q-points): 21 min on 16 vCPUs (AMD EPYC).", "Together these used 12 vCPU-hours."]}}